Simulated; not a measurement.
{"formula": "RbNa3WO5", "space_group": "C2/m", "property": "effective masses", "method": {"name": "r²SCAN without spin–orbit coupling or phonons, as the bare bands' conductivity masses, averaged over each edge's carriers at 300 K", "program": "The DFT code and BoltzTraP2 26.3.1"}, "notes": ["A carrier's mass is the harmonic mean over directions.", "The distance to the next band is the least at one k-point, among the states within 0.1 eV of the edge.", "Spin–orbit coupling on its heavy atoms can change the masses markedly.", "Coordinates of k are in the reciprocal axes of the conventional cell.", "The remaining notes are on the crystal's structure and ground state.", "In a wide-gap oxide of Ti, V, Nb, Ta, Mo or W, the gap in r²SCAN is typically 0 to 15% below the measured edge of absorption, by our tests."], "caution": "Some of these results are doubtful; see the notes after them.", "values": {"electron_mass_mₑ": 5.8, "electron_masses_by_direction_mₑ": {"at 3° from a": 2.4, "along b": 17, "at 3° from the normal to the ab plane": 29}, "electron_density_of_states_mass_mₑ": 12, "effective_density_of_conduction_states_at_300_K_per_cm3": 1.1e+21, "conduction_bottom_at": "zone-boundary point k = (0, 0, 0.5)", "distance_to_the_next_conduction_band_eV": 0.0, "hole_mass_mₑ": 7.8, "hole_masses_by_direction_mₑ": {"at 3° from a": 5.2, "along b": 6.8, "at 3° from the normal to the ab plane": 22}, "hole_density_of_states_mass_mₑ": 8.5, "effective_density_of_valence_states_at_300_K_per_cm3": 6.3e+20, "valence_top_at": "near k = (0.11, 0, −0.28)", "distance_to_the_next_valence_band_eV": 0.01}, "structure": {"cell": {"a": 8.979, "b": 7.68, "c": 9.01, "beta": 104.16}, "sites": [["Rb", "4g", 0, 0.2508, 0], ["Na", "4i", 0.1894, 0, 0.7675], ["Na", "8j", 0.0975, 0.2536, 0.3894], ["W", "4i", 0.3104, 0, 0.2458], ["O", "4i", 0.102, 0, 0.2608], ["O", "4i", 0.2569, 0, 0.0383], ["O", "4i", 0.4753, 0, 0.7455], ["O", "8j", 0.1649, 0.2825, 0.6587]], "relaxed_in": "r²SCAN", "starting_structure": "a guess, made by putting other elements into another crystal's structure, and relaxing or resizing it with learned potentials"}, "ground_state": {"method": "r²SCAN", "program": "dft", "energy_above_hull_meV_per_atom": 0, "magnetic_order": "none"}, "notes_on_the_results": {"notes": ["The valence band comes within 0.02 eV of its top at the zone-boundary point k = (0, 0, 0.5) too.", "HSE06 puts the conduction bottom at Γ, so the electrons' masses may differ from these.", "HSE06 puts the valence top at Γ, so the holes' masses may differ from these."], "on_the_method": {"known_error": "We have no test on bands as narrow as its electrons' and holes', whose masses depend strongly on the functional, and whose real carriers often hop as small polarons."}}, "run_times": {"this_property": ["r²SCAN single point with band energies, 5 runs (20 atoms, 30 k-points): from 7 s (bands at 57 k-points) to 24 s (bands at 179 k-points) on 16 vCPUs, summing to 84 s.", "r²SCAN single point with band energies (20 atoms, 30 k-points, bands at 2 k-points): 17 s on 4 vCPUs (Intel Xeon).", "BoltzTraP2, band interpolation and Boltzmann transport (20 atoms, 11 bands, 483 irreducible k-points): 6 s on 4 vCPUs (Intel Xeon).", "Together these used 24 vCPU-minutes."]}}